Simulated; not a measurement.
{"formula": "Ba2Ti7O16", "space_group": "R-3", "property": "surface energy and band edges", "of": {"face": "(1 0 -1 4)", "termination": "Ti, with 2 O at 0.12 Å and Ba at 0.55 Å beneath it as cut"}, "method": {"name": "r²SCAN on a slab", "program": "dft"}, "notes": ["The cut breaks 17.6 Ti–O (1.92 to 2.28 Å) and 8.8 Ba–O (2.60 to 2.64 Å) bonds per nm², for the two new faces together.", "The slab is bare and stoichiometric. A learned potential (PET-OMat) chose its cut and starting positions, from which r²SCAN relaxed it, with its middle held.", "The remaining notes are on the crystal's structure and ground state.", "The gap in r²SCAN is typically 20 to 30% too narrow, by our tests."], "caution": "Some of these results are doubtful; see the notes after them.", "structure": {"cell": {"a": 6.168, "c": 25.366}, "sites": [["Ba", "6c", 0, 0, 0.3337], ["Ti", "3a", 0, 0, 0], ["Ti", "18f", 0.0021, 0.3681, 0.8818], ["O", "6c", 0, 0, 0.2301], ["O", "6c", 0, 0, 0.436], ["O", "18f", 0.0057, 0.2589, 0.9526], ["O", "18f", 0.0161, 0.2803, 0.138]], "relaxed_in": "r²SCAN", "starting_structure": "a guess, made by putting other elements into a known structure and scaling its cell", "slab": {"atoms": 125, "thickness_A": 20.4, "surface_cell": {"a": 6.17, "b": 11.06, "gamma": 90.0}}}, "values": {"surface_energy_J_per_m2": null, "ionisation_energy_eV": null, "electron_affinity_eV": null}, "ground_state": {"method": "r²SCAN", "program": "dft", "energy_above_hull_meV_per_atom": 146, "magnetic_order": "none"}, "notes_on_the_results": {"notes": ["More than 3.5 Å below the face, neighbouring atoms move 0.6 Å against each other as the slab relaxes, so it may no longer be a piece of this crystal. So its figures are unreliable, and none is given as a value."], "on_the_method": {"known_error": "None applies, since it gives no value."}}, "run_times": {"this_property": ["The learned potential PET-OMat, first guess at the structure, which DFT may not use (25 atoms): 9 s on 4 vCPUs (AMD EPYC).", "The learned potential PET-OMat, screening and relaxations of candidate slabs, 5 runs: from 10 s (at most 128 atoms) to 16 min (at most 128 atoms, 13 faces) on 16 vCPUs, summing to 30 min.", "r²SCAN relaxation in a fixed cell, 10 runs (cell with vacuum): from 52 s (75 atoms, 6 k-points, 9 steps) to 2.6 min (225 atoms, 2 k-points, 11 steps) on 16 vCPUs, summing to 16 min.", "r²SCAN single point, 13 runs: from 14 s (25 atoms, 54 k-points) to 3.2 min (225 atoms, 6 k-points, cell with vacuum) on 16 vCPUs, summing to 15 min.", "r²SCAN single point (25 atoms, 48 k-points): 24 s on 4 vCPUs (AMD EPYC).", "r²SCAN single point with band energies, 5 runs (cell with vacuum): from 1.8 min (125 atoms, 8 k-points, bands at 17 k-points) to 6.0 min (225 atoms, 6 k-points, bands at 14 k-points) on 16 vCPUs (AMD EPYC), summing to 18 min.", "r²SCAN single point with band energies (25 atoms, 32 k-points, bands at 1 k-point): 11 s on 4 vCPUs (AMD EPYC).", "HSE06 single point with band energies (25 atoms, 32 k-points, bands at 3 k-points): 33 s on 16 vCPUs (AMD EPYC).", "HSE06 single point (100 atoms, 4 k-points, cell with vacuum): 3.2 min on 16 vCPUs (AMD EPYC).", "Together these used 22 vCPU-hours.", "These runs were for 5 cuts of its faces together."]}}